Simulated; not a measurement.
{"formula": "Rb4Ba2SnSb4", "space_group": "Cc", "property": "Bader charges", "method": {"name": "r²SCAN+rVV10, with Bader's analysis of the density", "program": "our DFT code", "known_error": "In our tests on over 100 crystals, our DFT code's and VASP's mean charges of an element differed by 0.01 e in the median, and by about 0.3 e at most, in perchlorates, where our DFT code's match a calculation with all the electrons."}, "notes": ["A Bader charge is not an oxidation state: in a salt it's usually smaller, and in an alloy it also counts how the atoms share the space.", "Our own script averages the atoms' charges, and gives any maximum of the density on a bond between two like atoms of a non-metal or metalloid to those atoms.", "The values leave out spin–orbit coupling.", "The remaining notes are on the crystal's structure and ground state.", "Without spin–orbit coupling, a narrow gap in r²SCAN+rVV10 of a compound of Sb, Te, Hg or Tl can be too wide as well as too narrow.", "With spin–orbit coupling a gap in r²SCAN+rVV10 is usually too narrow, so it needn't be nearer the real one than the gap without."], "values": {"mean_charges_e": {"Rb": 0.71, "Ba": 1.3, "Sn": 0.23, "Sb": -1.42}, "mean_basin_volumes_Å3": {"Rb": 31.7, "Ba": 32.3, "Sn": 28.1, "Sb": 58.2}}, "structure": {"cell": {"a": 11.487, "b": 19.724, "c": 8.353, "beta": 93.24}, "sites": [["Rb", "4a", 0, 0.0725, 0], ["Rb", "4a", 0.0188, 0.2612, 0.8357], ["Rb", "4a", 0.084, 0.4264, 0.5643], ["Rb", "4a", 0.2939, 0.3508, 0.0381], ["Ba", "4a", 0.0841, 0.2372, 0.331], ["Ba", "4a", 0.2995, 0.0195, 0.3416], ["Sn", "4a", 0.2956, 0.1651, 0.7186], ["Sb", "4a", 0.0957, 0.0947, 0.5852], ["Sb", "4a", 0.2896, 0.1584, 0.0616], ["Sb", "4a", 0.3016, 0.3008, 0.6128], ["Sb", "4a", 0.5012, 0.096, 0.6329]], "relaxed_in": "r²SCAN+rVV10", "starting_structure": "a guess, made by putting other elements into another crystal's structure, and relaxing or resizing it with learned potentials"}, "ground_state": {"method": "r²SCAN+rVV10", "program": "our DFT code", "energy_above_hull_meV_per_atom": 0, "magnetic_order": "none"}, "notes_on_the_results": {"notes": ["The basins leave out 4% of the cell, where the density is under 0.001 electrons per bohr³."]}, "run_times": {"this_property": ["Our DFT code, r²SCAN+rVV10 single point with Bader charges (22 atoms, 48 k-points): 89 s on 16 vCPUs (Intel Xeon)."]}}